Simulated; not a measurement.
{"formula": "Zn4OF6", "space_group": "P4_2/nmc", "property": "Bader charges", "method": {"name": "r²SCAN, with Bader's analysis of the density", "program": "our DFT code", "known_error": "In our tests on over 100 crystals, our DFT code's and VASP's mean charges of an element differed by 0.01 e in the median, and by about 0.3 e at most, in perchlorates, where our DFT code's match a calculation with all the electrons."}, "notes": ["A Bader charge is not an oxidation state: in a salt it's usually smaller, and in an alloy it also counts how the atoms share the space.", "Our own script averages the atoms' charges, and gives any maximum of the density on a bond between two like atoms of a non-metal or metalloid to those atoms.", "The remaining notes are on the crystal's structure and ground state.", "The gap of a halide in r²SCAN is typically 25 to 35% too narrow, by our tests."], "caution": "The crystal's structure or ground state is in some doubt; see the notes after the results.", "values": {"mean_charges_e": {"Zn": 1.48, "O": -1.25, "F": -0.78}, "mean_basin_volumes_Å3": {"Zn": 9.0, "O": 13.1, "F": 11.7}}, "structure": {"origin_choice": 2, "cell": {"a": 6.864, "c": 5.067}, "sites": [["Zn", "8g", 0.25, 0.5067, 0.0523], ["O", "2a", 0.75, 0.25, 0.75], ["F", "4d", 0.25, 0.25, 0.3989], ["F", "8f", 0.5427, 0.4573, 0.25]], "relaxed_in": "r²SCAN", "starting_structure": "a guess, made by putting other elements into another crystal's structure, and relaxing or resizing it with learned potentials"}, "ground_state": {"method": "r²SCAN", "program": "our DFT code", "energy_above_hull_meV_per_atom": 41, "magnetic_order": "none"}, "notes_on_the_results": {"notes": ["The remaining notes are on the crystal's structure and ground state.", "Learned potentials relaxed some other structures of this formula and put them higher, and DFT didn't calculate them, so one may still be lower."]}, "run_times": {"this_property": ["Our DFT code, r²SCAN single point with Bader charges (22 atoms, 160 k-points): 25 s on 4 vCPUs (AMD EPYC)."]}}